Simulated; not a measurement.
{"material": "I4/mcm Co₂B(110) on P6₃mc InN(0001)A", "family": "metals on semiconductors and insulators", "design": {"substrate": "InN", "film": "Co2B", "fit": 1}, "method": "One abrupt interface between two stoichiometric slabs in vacuum, at 0 K, with the film strained to the substrate. Indices are on the axes of each space group's standard setting. Each crystal was relaxed beforehand in r²SCAN+rVV10 in VASP. The learned potential PET-MAD ranked its faces and endings, and with D3 chose the arrangement, and but for magnetic metals and some other magnets set the film's thinning and inner displacements and each slab's far face, which DFT holds as they are. r²SCAN+rVV10 in our DFT code (PAW, 480 eV, dipole correction) relaxed up to 6 Å on each side of the interface, and the same atoms of each slab alone, for up to three pairs of endings. The values are those of the pair with the highest work of separation less the cost of its two cuts, which is the potential's less what the bare slabs gain in DFT. Band edges are those of the unstrained bulk crystals in HSE06, plus any spin–orbit shift from r²SCAN in VASP, lined up by the atoms' potentials in each slab's middle, and followed to the interface along any field there.", "check_against_measurements": {"summary": "The barriers were compared with published measurements on 249 pairs, whatever face was measured and with a pair's two barriers related by its measured gap, and were 0.45 eV off for electrons and 0.53 for holes (root mean square), with the largest misses on wide gaps. Their differences between two substrates under one metal beat predicting none, though for electrons only narrowly without the gaps of over 5 eV, but those between two metals on one substrate didn't: they were 0.44 eV off against 0.38, though 70% of those measured at 0.2 eV or more had the right sign. The works were compared with those of 62 pairs, mostly from liquid drops on ceramics or glass and then raised by 28% (the median by which the solid metals' calculated surface energies exceed their liquids' measured surface tensions), and were 0.76 J/m² too high on average, most of all on nitrides, SiC and diamond, and their differences were worse than predicting none (1.04 against 0.54 J/m²). The dipole is unchecked. Where two metals' barriers were calculated to differ by 0.65 eV or more, the measured difference was typically a third of that, so a ranking of metals is the calculation's, and may not hold in real contacts. The 25 electron barriers that were calculated at 0.6 eV or less, with 1.5 eV or more for holes, were 0.5 eV too low on average. About a fifth of the library was added after this comparison: most of its magnets, ordered alloys and semimetals, every crystal of over 24 atoms, and those with Pr, Nd or a noble gas. Eleven electron barriers with those metals, seven of them Cr's, were then 0.77 eV off, or 0.43 without Cr on BN, which was 2.2 eV too low. Three more were stopped unfinished.", "properties": {"electron barrier": {"bar": "missed, with an error in a change of substrate of 0.63 eV, against a bar of 0.40 and 1.31 for predicting no change", "least_change_taken_as_resolved": "0.65 eV"}, "hole barrier": {"bar": "missed, with an error in a change of substrate of 0.80 eV, against a bar of 0.40 and 1.71 for predicting no change", "least_change_taken_as_resolved": "0.8 eV"}}, "failed": {"a barrier's change between two metals on one substrate": "an error of 0.44 eV, against a bar of 0.40 and 0.38 for predicting no change", "work of separation": "an error in a change of 1.04 J/m², against a bar of 0.45 and 0.54 for predicting no change"}}, "known_limit": "Against measurements of liquid metals on crystals with a gap, this method's works of separation did worse than predicting no change. They are those of ideal, clean faces, and can be many times the measured ones, above all on diamond, SiC and nitrides.", "warnings": ["Nothing tests how far the two crystals would react in time, or whether this interface could be grown. Other faces, endings or oxygen contents can give very different values."], "caution": "Some of these results are doubtful; see the notes after them.", "substrate": {"formula": "InN", "space_group": "P6_3mc", "lattice_lengths_A": [3.54, 3.54, 5.723], "face": "(0001)A", "cells_in_the_ending": 4, "outer_planes_before_relaxing": "N, In₄ at 2.2 Å, N₄ at 2.9 Å", "on_the_relaxed_bare_face": "each element's outermost atom lies at a depth of 0.0 Å for N and 1.2 Å for In", "hse06_gap_eV": 0.68, "r2scan_rvv10_gap_without_spin_orbit_coupling_eV": 0.04, "spin_orbit_coupling_included": true, "bare_ionisation_energy_eV": 5.9, "bare_electron_affinity_eV": 5.21}, "film": {"formula": "Co2B", "space_group": "I4/mcm", "lattice_lengths_A": [4.914, 4.914, 4.244], "face": "(110)", "cells_in_the_ending": 1, "outer_planes_before_relaxing": "Co₂, Co at 1.2 Å, B₂ at 1.7 Å, Co at 2.3 Å", "on_the_relaxed_bare_face": "each element's outermost atom lies at a depth of 0.0 Å for Co and 1.7 Å for B", "note": "The lattice lengths are the unstrained crystal's, and the bare levels the strained film's.", "bare_work_function_eV": 5.07}, "fit": "3 cells of Co₂B(110) on 4 of InN(0001)A, with [1-13] along [11-20], in 43.4 Å² and 136 atoms; the film is strained by +1.9% and −3.7% in the plane and +1.0% along its normal", "values": {"electron_barrier_eV": -0.29, "hole_barrier_eV": 0.97, "work_of_separation_J_per_m2": 3.2, "shortest_distance_across_A": 1.83, "interface_dipole_eV": 0.15}, "standard_errors": {"electron_barrier_eV": 0.29, "hole_barrier_eV": 0.29, "interface_dipole_eV": 0.29}, "definitions": {"electron_barrier_eV": "The substrate's conduction edge less the Fermi level.", "hole_barrier_eV": "The Fermi level less the substrate's valence edge.", "work_of_separation_J_per_m2": "The energy to part the interface into two relaxed slabs, with the film still strained.", "shortest_distance_across_A": "The shortest distance between an atom of the substrate and one of the film.", "interface_dipole_eV": "How far joining raises the film's levels against the substrate's, from where a common vacuum level puts them.", "standard_errors": "Rough allowances for tied endings, a field in a slab, charge in r²SCAN's bands or a semimetal's gap on the k-mesh. They aren't statistical, and leave out the method's own error."}, "search": ["the learned potential PET-MAD, with D3's dispersion, relaxed 32 placings of 4 pairs of endings, and has a work of separation of 3.05 J/m² for this one", "InN(0001)A is made neutral by a partly filled outer plane, and ends, before relaxing and in 4 cells of its face, in N, In₄ at 2.2 Å, N₄ at 2.9 Å", "Co₂B ends, before relaxing and in one cell of its face, in Co₂, Co at 1.2 Å, B₂ at 1.7 Å, Co at 2.3 Å", "the potential has no spin, and was given Ni in place of Co", "in the search, ferromagnetic Co₂B kept its bulk's structure throughout"], "other_endings": ["in the same DFT with InN ending in In₃, N₄ at 0.7 Å, In₄ at 2.9 Å, which ranks 0.26 J/m² behind: electron barrier −0.81 eV, hole barrier 1.49 eV, dipole +2.11 eV and work of separation 3.23 J/m², with a bare ionisation energy of 4.46 eV for InN and Co–N nearest across (its joined cell's furthest atom, of In, moved 1.91 Å; less sure, for charge in r²SCAN's own bands, a negative barrier, states deep in a bare slab's gap and a rearranged joined cell)", "in the same DFT with Co₂B ending in Co, B₂ at 0.6 Å, Co at 1.1 Å, Co₂ at 2.3 Å, which ranks 0.31 J/m² behind: electron barrier −0.42 eV, hole barrier 1.10 eV, dipole −0.35 eV and work of separation 3.03 J/m², with a bare work function of 4.44 eV for Co₂B and B–N nearest across (its joined cell's furthest atom, of N, moved 0.53 Å; less sure, for charge in r²SCAN's own bands, a negative barrier, states deep in a bare slab's gap and a rearranged bare slab)"], "bonding": "shortest distance across 1.83 Å (Co–N, the film's atom first); contacts within 1.17 times their covalent radii and 0.7 Å of both atoms' shortest: Co–N 6.9 per nm² at 1.83–1.86 Å, Co–In 9.2 per nm² at 2.73–2.74 Å", "structure": {"cell_A": [[7.081, 0.0, 0.0], [-3.54, 6.132, 0.0], [0.0, 0.0, 50.4]], "symbols": "N N N In In In In N N N N In In In In N N N N In In In In N N N N In In In In N N N N In In In In N N N N In In In In N N N N In In In In N N N N In In In In N Co B B Co Co Co Co B B Co Co Co Co B B Co Co Co Co B B Co Co Co Co B B Co Co Co Co B B Co Co Co Co B B Co Co Co Co B B Co Co Co Co B B Co Co Co Co B B Co Co Co Co B B Co Co Co Co B B Co Co Co", "substrate_atoms": 64, "positions_from_the_learned_potential_A": [[1.8, 5.08, 7.23], [3.54, 2.08, 7.22], [-1.8, 5.09, 7.23], [5.12, 0.9, 7.84], [3.54, 4.08, 7.81], [1.97, 0.91, 7.84], [-0.0, 4.3, 7.84], [5.32, 1.03, 10.0], [3.54, 4.09, 10.03], [1.76, 1.03, 10.0], [0.0, 4.07, 10.0], [1.79, 5.1, 10.68], [3.54, 2.06, 10.68], [-1.79, 5.1, 10.68], [0.0, 2.04, 10.7], [1.77, 5.11, 12.85], [3.54, 2.04, 12.85], [-1.77, 5.11, 12.85], [-0.0, 2.04, 12.85], [5.31, 1.02, 13.54], [3.54, 4.09, 13.54], [1.77, 1.02, 13.54], [-0.0, 4.09, 13.54], [5.31, 1.02, 15.71], [3.54, 4.09, 15.71], [1.77, 1.02, 15.71], [-0.0, 4.09, 15.71], [1.77, 5.11, 16.4], [3.54, 2.04, 16.4], [-1.77, 5.11, 16.4], [-0.0, 2.04, 16.4], [1.77, 5.11, 18.57], [3.54, 2.04, 18.57], [-1.77, 5.11, 18.57], [-0.0, 2.04, 18.57], [5.31, 1.02, 19.26], [3.54, 4.09, 19.26], [1.77, 1.02, 19.26], [-0.0, 4.09, 19.26], [5.31, 1.02, 21.43], [3.54, 4.09, 21.43], [1.77, 1.02, 21.43], [-0.0, 4.09, 21.43], [1.77, 5.11, 22.12], [3.54, 2.04, 22.12], [-1.77, 5.11, 22.12], [-0.0, 2.04, 22.12], [1.79, 5.1, 24.28], [3.54, 2.05, 24.29], [-1.77, 5.11, 24.29], [0.0, 2.05, 24.3], [5.3, 1.01, 24.95], [3.55, 4.09, 24.99], [1.78, 1.02, 24.96], [0.01, 4.1, 24.95], [5.3, 1.0, 27.12], [3.56, 4.08, 27.15], [1.8, 1.01, 27.14], [0.01, 4.12, 27.11], [1.79, 5.1, 27.91], [3.56, 2.05, 27.92], [-1.76, 5.1, 27.92], [0.01, 2.05, 27.7], [-0.54, 2.37, 29.8], [3.67, 4.03, 43.18], [-3.41, 6.07, 42.6], [-1.64, 5.05, 42.6], [1.9, 0.96, 42.03], [3.08, 3.0, 40.85], [-2.81, 5.06, 40.85], [1.9, 0.96, 39.67], [-1.64, 5.05, 39.1], [-3.41, 6.07, 39.1], [3.67, 4.03, 38.52], [-2.23, 6.06, 37.34], [2.5, 2.0, 37.34], [3.67, 4.03, 36.16], [-3.41, 6.07, 35.59], [-1.64, 5.05, 35.59], [1.9, 0.96, 35.02], [3.08, 3.0, 33.83], [-2.81, 5.06, 33.83], [1.9, 0.96, 32.65], [-1.64, 5.05, 32.08], [-3.41, 6.07, 32.08], [3.67, 4.03, 31.51], [-2.23, 6.06, 30.33], [2.5, 2.0, 30.33], [0.13, 1.99, 43.18], [0.13, 4.03, 42.6], [1.9, 3.01, 42.6], [1.9, 5.05, 42.03], [-0.46, 0.95, 40.85], [0.73, 3.02, 40.85], [1.9, 5.05, 39.67], [1.9, 3.01, 39.1], [0.13, 4.03, 39.1], [0.13, 1.99, 38.52], [1.31, 4.02, 37.34], [2.5, 6.08, 37.34], [0.13, 1.99, 36.16], [0.13, 4.03, 35.59], [1.9, 3.01, 35.59], [1.9, 5.05, 35.02], [-0.46, 0.95, 33.83], [0.73, 3.02, 33.83], [1.9, 5.05, 32.65], [1.9, 3.01, 32.08], [0.13, 4.03, 32.08], [0.13, 1.99, 31.51], [1.31, 4.02, 30.33], [2.5, 6.08, 30.33], [0.13, 6.07, 43.18], [3.67, 1.99, 42.6], [5.44, 0.96, 42.6], [-1.64, 3.01, 42.03], [-0.46, 5.04, 40.85], [4.27, 0.97, 40.85], [-1.64, 3.01, 39.67], [5.44, 0.96, 39.1], [3.67, 1.99, 39.1], [0.13, 6.07, 38.52], [4.85, 1.97, 37.34], [-1.04, 4.04, 37.34], [0.13, 6.07, 36.16], [3.67, 1.99, 35.59], [5.44, 0.96, 35.59], [-1.64, 3.01, 35.02], [-0.46, 5.04, 33.83], [4.27, 0.97, 33.83], [-1.64, 3.01, 32.65], [5.44, 0.96, 32.08], [3.67, 1.99, 32.08], [0.13, 6.07, 31.51], [4.85, 1.97, 30.33], [-1.04, 4.04, 30.33]], "relaxed_positions_A": [[1.8, 5.08, 7.23], [3.54, 2.08, 7.22], [-1.8, 5.09, 7.23], [5.12, 0.9, 7.84], [3.54, 4.08, 7.81], [1.97, 0.91, 7.84], [-0.0, 4.3, 7.84], [5.32, 1.03, 10.0], [3.54, 4.09, 10.03], [1.76, 1.03, 10.0], [0.0, 4.07, 10.0], [1.79, 5.1, 10.68], [3.54, 2.06, 10.68], [-1.79, 5.1, 10.68], [0.0, 2.04, 10.7], [1.77, 5.11, 12.85], [3.54, 2.04, 12.85], [-1.77, 5.11, 12.85], [0.0, 2.04, 12.85], [5.31, 1.02, 13.54], [3.54, 4.09, 13.54], [1.77, 1.02, 13.54], [0.0, 4.09, 13.54], [5.31, 1.02, 15.71], [3.54, 4.09, 15.71], [1.77, 1.02, 15.71], [0.0, 4.09, 15.71], [1.77, 5.11, 16.4], [3.54, 2.04, 16.4], [-1.77, 5.11, 16.4], [0.0, 2.04, 16.4], [1.77, 5.11, 18.57], [3.54, 2.04, 18.57], [-1.77, 5.11, 18.57], [0.0, 2.04, 18.57], [5.31, 1.02, 19.26], [3.54, 4.09, 19.26], [1.77, 1.02, 19.26], [0.0, 4.09, 19.26], [5.31, 1.02, 21.43], [3.54, 4.09, 21.43], [1.77, 1.02, 21.43], [0.0, 4.09, 21.43], [1.77, 5.11, 22.12], [3.54, 2.04, 22.12], [-1.77, 5.11, 22.12], [0.0, 2.04, 22.12], [1.8, 5.1, 24.28], [3.54, 2.04, 24.28], [-1.77, 5.11, 24.28], [0.01, 2.04, 24.31], [5.3, 1.0, 24.96], [3.56, 4.08, 24.99], [1.79, 1.01, 24.96], [0.01, 4.11, 24.96], [5.29, 0.99, 27.11], [3.58, 4.07, 27.15], [1.81, 1.01, 27.15], [0.03, 4.13, 27.11], [1.81, 5.09, 27.92], [3.57, 2.04, 27.92], [-1.75, 5.1, 27.92], [0.01, 2.05, 27.65], [-0.6, 2.4, 29.69], [3.66, 4.04, 43.24], [-3.42, 6.08, 42.67], [-1.65, 5.06, 42.67], [1.89, 0.97, 42.1], [3.06, 3.0, 40.92], [-2.82, 5.07, 40.92], [1.89, 0.97, 39.73], [-1.65, 5.06, 39.16], [-3.42, 6.08, 39.16], [3.66, 4.04, 38.59], [-2.25, 6.07, 37.41], [2.49, 2.0, 37.41], [3.66, 4.04, 36.23], [-3.42, 6.08, 35.65], [-1.65, 5.06, 35.65], [1.89, 0.97, 35.06], [3.07, 3.01, 33.88], [-2.83, 5.06, 33.87], [1.89, 0.97, 32.74], [-1.64, 5.08, 32.16], [-3.42, 6.14, 32.15], [3.66, 4.04, 31.33], [-2.19, 6.08, 30.44], [2.51, 1.95, 30.44], [0.12, 1.99, 43.24], [0.12, 4.04, 42.67], [1.89, 3.01, 42.67], [1.89, 5.06, 42.1], [-0.48, 0.96, 40.92], [0.72, 3.02, 40.92], [1.89, 5.06, 39.73], [1.89, 3.01, 39.16], [0.12, 4.04, 39.16], [0.12, 1.99, 38.59], [1.29, 4.02, 37.41], [2.49, 6.09, 37.41], [0.12, 1.99, 36.23], [0.12, 4.04, 35.65], [1.89, 3.01, 35.65], [1.89, 5.06, 35.05], [-0.47, 0.96, 33.89], [0.71, 3.02, 33.89], [1.91, 5.04, 32.73], [1.84, 2.98, 32.15], [0.14, 4.04, 32.17], [0.11, 2.0, 31.34], [1.34, 4.01, 30.38], [2.52, 6.06, 30.38], [0.12, 6.08, 43.24], [3.66, 1.99, 42.67], [5.43, 0.97, 42.67], [-1.65, 3.01, 42.1], [-0.48, 5.05, 40.92], [4.26, 0.98, 40.92], [-1.65, 3.01, 39.73], [5.43, 0.97, 39.16], [3.66, 1.99, 39.16], [0.12, 6.08, 38.59], [4.83, 1.98, 37.41], [-1.05, 4.05, 37.41], [0.12, 6.08, 36.23], [3.66, 1.99, 35.65], [5.43, 0.97, 35.65], [-1.65, 3.01, 35.05], [-0.47, 5.06, 33.89], [4.25, 0.97, 33.89], [-1.67, 3.02, 32.72], [5.44, 0.95, 32.17], [3.64, 1.97, 32.16], [0.14, 6.07, 31.37], [4.85, 1.97, 30.46], [-1.04, 4.04, 30.45]], "largest_force_eV_per_A": 0.043}, "notes_on_the_results": {"warnings": ["Alone, the slab of InN has states deep in its gap, as a face that isn't fully reconstructed does. Its bare levels, the dipole and the work may therefore be far from a real surface's, and so may the line-up where the crystals hardly bond.", "r²SCAN all but closes InN's gap, so its edges are less sure.", "The Fermi level has reached r²SCAN's own conduction band, whose carriers hold it back, so the barriers are less sure. The edges are read just behind the relaxed atoms.", "A negative barrier's size isn't reliable, since the edges were corrected after the charge had settled, and the k-mesh misses the band's extremum. It means that there is little or no barrier, and that the other is about the gap.", "Alone, the slab of InN has rearranged, moving an atom of N by 2.2 Å. Its bare levels are that slab's, and the work is measured against it."]}, "run_times": ["structure search with the learned potential PET-MAD and D3 (136 atoms): 260 s on 16 vCPUs (AMD EPYC).", "r²SCAN+rVV10 potentials and edges of a bulk crystal in our DFT code (4 atoms): 4 s on 16 vCPUs (AMD EPYC).", "HSE06 band edges of a bulk crystal in our DFT code (4 atoms): 6 s on 16 vCPUs (AMD EPYC).", "r²SCAN+rVV10 relaxation of a slab in our DFT code, 11 runs (64 to 136 atoms): 112 to 8,580 s each on 16 vCPUs (AMD EPYC, Intel Xeon).", "r²SCAN+rVV10 single point of a slab in our DFT code, 3 runs (136 atoms): 1,189 to 2,289 s each on 60 vCPUs (AMD EPYC, Intel Xeon).", "r²SCAN+rVV10 single point of a slab in our DFT code, 4 runs (64 to 72 atoms): 85 to 275 s each on 16 vCPUs (AMD EPYC, Intel Xeon)."]}